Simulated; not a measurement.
{"film": "amorphous InGaZnO₄ (cooled at 3 K/ps)", "defect": "one Cl in place of an O", "series": "Cl atoms in place of O in amorphous InGaZnO₄ (cooled at 3 K/ps), from site to site", "method": "Plane-wave PAW DFT in our DFT code, at the one k-point (¼, ¼, ¼) and at the film's own fixed lattice. r²SCAN found the structures, with the middle of a smooth cutoff at 330 eV in the searches and then at 540 eV. HSE06, DD-PBE0 and HISS are single points at those structures, at 510 eV. DD-PBE0 has 1/ε∞ = 0.275 of exact exchange, by the film's calculated ε∞, and HISS is a double range-separated hybrid. An even number of electrons was relaxed without spin, and then tested for a lower magnetic state in r²SCAN, but not in the hybrids. \"HSE06, relaxed\" is no single point, but has each structure converged again in HSE06. At each charge DFT relaxed starting structures about the site. Where a first round of those gave a form of the wanted sort, with an even number of electrons, a learned potential proposed more. The lowest form of that sort was taken, which needn't be the lowest in the cell. Where hops were searched, it then settled, step by step, into any lower minimum that it reaches with its charge kept, either over less than 0.2 eV or, if that minimum is no hop away, by a way no higher than its lowest hop. The film wasn't annealed about it. At +1 it's the ion Cl⁻ at the chosen O's site, or within 2.5 Å of it. At −1, r²SCAN searched for a form that traps two further electrons on metals, of which one lies within 4.2 Å of that site or of the ion. Where there is none, or the level (+1/−1) lies over the conduction edge, it's a shallow donor as far as this search shows, and any such trap is at most metastable. Its starts had the ion at or beside its site, so that form and level are for an ion that has had no time to diffuse away. Parting into a neutral vacancy and a distant ion is often lower, and is estimated apart, where both were calculated. That adds the vacancy's formation energy to that of the added ion that is its cell's lowest in r²SCAN, with no interaction or barrier. Charge 0 wasn't searched, since all three traps of one electron that we tested gave it to the band in a larger cell. A hop moves the defect by over 1.5 Å, or changes which anions are bonded to each other. It keeps its charge all the way, and in r²SCAN has a barrier back of at least 0.15 eV. Ways on which the charge leaves for a band weren't aimed at, and don't count. A move of under 2.5 Å counts only if the ion both loses a metal and gains one. Changing places with an O was hardly searched. A hop may only cross the void that it's in, and leaving that can take several times as much, so the lowest doesn't show how mobile it is. Its hops were aimed at places between the film's atoms. Most leave its own site vacant, though an O may move in. Those by way of a second vacancy, which may be far lower, weren't searched. A hop's barrier is r²SCAN's highest saddle over the start, with no zero-point energy or correction for images. Where it has several, those within 0.1 eV of that one were tested too, and some lower ones, as where its prefactor is large. Its rate adds the waiting time over any of them that lengthens the wait by a quarter or more in some method. An untested one may still be the slowest. A rate is along that one way, and counts no time in any minimum but the start. A hop's end may fall further. A single hop may be undone, so these aren't the activation energies of diffusion. Climbing-image nudged elastic bands (NEBs) ran towards the likeliest neighbouring minima. A saddle was sought at each hump, and any that converged was relaxed down both sides, until saddles, or NEBs with no hump, joined the two ends, or a few rounds had run. The lowest hops found are given, with each sort of end in turn. Rates are from harmonic transition-state theory with quantum modes and no thermal expansion, times Skodje and Truhlar's tunnelling factor for a parabolic barrier. A prefactor is one saddle's rate divided by exp(−barrier/kT), so it includes the zero-point energy, which the barrier leaves out. Every method's rate has r²SCAN's prefactor, in which any other mode within 15 cm⁻¹ of zero counts as 15. The modes are the whole cell's, at the lower cutoff. Structures and charges are r²SCAN's. A way that was still unjoined after a few rounds of NEBs was dropped, unless those put it under every joined hop, in which case more were run. In, Ga and Zn count as bonded to O, F or N within 2.65, 2.35 and 2.5 Å, and to Cl within 0.35 more. Two anions are bonded within 2.1 Å, or 2.3 with Cl. A metal's count of O leaves out an added O₂. Its bond to O is broken or made if it passes that length by 0.15 Å on both sides.", "film's_making": "The film is modelled by 8 cubic, periodic and stoichiometric cells of 168 atoms, with no surface and no hydrogen of their own. A learned potential cooled each from a melt, at 3 K/ps from 1,900 to 700 K, at no pressure. r²SCAN relaxed the cells to zero pressure, though a cube keeps a shear stress of about 1 GPa, and aged them: it put a vacancy (neutral, and +2) or a proton at each O, or a hydride beside each metal atom, relaxed, undid that and relaxed again, and kept any form that was over 0.04 eV lower with no O–O or metal–metal bond. A wider search can still find lower ones. A sputtered or ALD film isn't made so, and its structure may differ.", "known_errors": "At 14 sites of seven such defects in two compositions, r²SCAN's search was repeated with about twice the starts and paths. Two, of F and Cl in an O's place, found lower starts and hadn't ended. Of the others' 14 lowest barriers, eight stayed within 0.05 eV, and six fell, by 3 to 23%, so a lower hop is often missed. Converged again in cells four times as large, in r²SCAN at the lower cutoff, 13 barriers moved by 0.06 eV (root mean square; 4% of their mean), and one of them by about 20%. Another, which moves 26 atoms, didn't converge there. At the same structures, 94 r²SCAN barriers, none of them O₂'s, differed in VASP by 0.05 eV (root mean square; 4% of their mean), and the oxide ion's by 9%. Against the RPA at the same structures, 131 barriers of F, Cl, N₂ and the oxide ion differed by 8% in r²SCAN, 4% in HSE06, 5% in DD-PBE0 and 14% in HISS (root mean squares, over their mean of 1.3 eV). These defects' prefactors weren't tested, and nor was the harmonic approximation.", "lab_check": "We know of no measured barrier or rate that is surely this defect's, so these values are unchecked.", "cell": {"atoms": "In24 Ga24 Zn24 O96", "side_Å": 12.8, "film's_density_g/cm³": 5.88}, "site": "cell 8, site 93 (In2GaZn), an O that was chosen at random, apart from its cell's others", "charges": [{"charge": "+1", "start": {"it_is": "a chloride ion", "its_anions": [{"atom": "Cl", "its_metals_(and_how_many_O_each_has)": "Zn at 2.31 Å (3 O), In at 2.51 Å (4 O), Ga at 2.62 Å (4 O), In at 2.69 Å (4 O)", "Bader_charge_e": -0.63}]}, "search": "18 relaxations at neighbouring places, 12 NEBs and 8 saddles, some of which may be the same", "hops": [{"hop": "Cl changes places with an O", "its_move_Å": 3.29, "its_metals": {"kept": "In2", "lost": "GaZn", "gained": "Zn"}, "from_its_site_at_the_start_and_the_end_Å": [0.3, 3.0], "an_O_ends_within_1_Å_of_where_it_was": true, "saddles_on_the_way": 2, "film's_change": {"furthest_move": "Cl by 3.29 Å", "move_over_0.5_Å": "1 Cl, 3 O, 1 Ga, 2 Zn and 1 In", "bonds_broken": "1 In–O, 1 Ga–O and 4 Zn–O", "bonds_made": "1 Ga–O and 3 Zn–O"}, "saddle": {"its_unstable_mode_moves_most": "O", "its_anions": [{"atom": "Cl", "its_metals_(and_how_many_O_each_has)": "Zn at 2.30 Å (3 O), Ga at 2.41 Å (4 O), In at 2.61 Å (4 O), In at 2.73 Å (4 O), Zn at 2.82 Å (4 O)", "Bader_charge_e": -0.65}], "moving_O's_metals": "In at 2.10 Å (4 O), In at 2.10 Å (4 O), Ga at 2.30 Å (4 O)", "atoms_within_3.5_Å_of_the_moving_O_xyz": "O 0.00 0.00 0.00; In -1.40 1.15 1.06; In 0.76 0.44 -1.91; Ga 1.69 1.10 1.12; Cl 0.35 2.58 -0.25; O 2.84 -0.13 0.45; O 0.61 -2.60 1.10; Ga 2.26 -1.86 0.88; O 1.00 -1.57 -2.47; O -1.62 -0.10 2.66; Zn -0.64 -1.88 2.42; O 1.15 0.85 2.79", "imaginary_wavenumber_cm⁻¹": 115}, "end": {"it_is": "a chloride ion", "its_anions": [{"atom": "Cl", "its_metals_(and_how_many_O_each_has)": "In at 2.54 Å (4 O), In at 2.55 Å (4 O), Zn at 2.64 Å (3 O)", "Bader_charge_e": -0.61}]}, "end_over_the_start_eV": {"r²SCAN": -1.6, "HSE06": -1.43, "DD-PBE0": -1.41, "HISS": -1.39, "HSE06, relaxed": -1.43}, "barrier_eV": {"r²SCAN": 2.06, "HSE06": 2.14, "DD-PBE0": 2.16, "HISS": 2.26}, "barrier's_range_across_methods": {"eV": 0.2, "percent_of_their_mean": 9}, "zero-point_change_eV": -0.02, "rates": {"100 °C": {"prefactor_THz": 17.0, "log10_of_the_rate_per_second": {"r²SCAN": -14.6, "HSE06": -15.7, "DD-PBE0": -16.0, "HISS": -17.3}, "range_in_decades": 2.7}, "250 °C": {"prefactor_THz": 17.0, "log10_of_the_rate_per_second": {"r²SCAN": -6.6, "HSE06": -7.4, "DD-PBE0": -7.6, "HISS": -8.6}, "range_in_decades": 1.9}, "400 °C": {"prefactor_THz": 17.0, "log10_of_the_rate_per_second": {"r²SCAN": -2.2, "HSE06": -2.8, "DD-PBE0": -3.0, "HISS": -3.7}, "range_in_decades": 1.5}}, "notes": ["At the saddle, relaxing in HSE06 led to another structure, with a move of 0.5 Å, so that has no value."]}], "barriers_of_the_other_hops_that_were_found,_in_r²SCAN_at_the_lower_cutoff_eV": [2.33, 3.38], "notes": ["r²SCAN's search also met a minimum 1.60 eV under the start, with the defect 3.3 Å away and 8 of the atoms moved by over 0.5 Å."]}], "note_on_the_runs": "A run of rough relaxations has up to four, with the time of all and the steps of the longest.", "run_times": ["rough r²SCAN relaxations of a search, in our DFT code, 5 runs (168 atoms): 780 to 2,444 s each on 4 vCPUs (AMD EPYC).", "rough r²SCAN bands, with their saddles and descents, in our DFT code, 12 runs (168 atoms): 743 to 3,852 s each on 4 vCPUs (AMD EPYC, Intel Xeon).", "r²SCAN saddle search and single point, in our DFT code (168 atoms): 293 s on 8 vCPUs (AMD EPYC).", "single points in HSE06, DD-PBE0, HISS, with the search for lower states, in our DFT code, 2 runs (168 atoms): 45 to 54 s each on one H100.", "HSE06 saddle search and single point, in our DFT code (168 atoms): 41 s on one H100.", "r²SCAN relaxation and single point, in our DFT code (168 atoms): 246 s on 8 vCPUs (AMD EPYC).", "HSE06 relaxation and single point, in our DFT code (168 atoms): 24 s on one H100.", "the whole cell's rough r²SCAN force constants, by finite differences, in our DFT code, 2 runs (168 atoms): 176 to 189 s each on one H100."]}